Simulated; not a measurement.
{"material": "F-43m InSb(111)A on Pnma BaSi₂O₅(100)", "family": "junctions of semiconductors and insulators", "design": {"substrate": "BaSi2O5", "film": "InSb", "fit": 1}, "method": "One abrupt interface between two stoichiometric slabs in vacuum, at 0 K, with the film strained to the substrate. Indices are on the axes of each space group's standard setting. Each crystal was relaxed beforehand in r²SCAN+rVV10 in VASP. The learned potential PET-MAD ranked its faces and endings, and with D3 chose the arrangement, and but for magnetic metals and some other magnets set the film's thinning and inner displacements and each slab's far face, which DFT holds as they are. r²SCAN+rVV10 in our DFT code (PAW, 480 eV, dipole correction) relaxed up to 6 Å on each side of the interface, and the same atoms of each slab alone, for up to three pairs of endings. The values are those of the pair with the highest work of separation less the cost of its two cuts, which is the potential's less what the bare slabs gain in DFT. Band edges are those of the unstrained bulk crystals in HSE06, plus any spin–orbit shift from r²SCAN in VASP, lined up by the atoms' potentials in each slab's middle, and followed to the interface along any field there.", "check_against_measurements": {"summary": "The valence offsets were compared with published measurements on 103 pairs, whatever face was measured, and the conduction offsets on 40, many of them derived from measured gaps. They were 0.91 and 0.93 eV off (root mean square). Half of the valence offsets were within 0.38 eV, but 19 missed by over 1 eV, and the worst by 3.9 eV. Sorted afterwards, those with a face that is said to be made neutral by a partly filled plane, or with a warning of a field, did no better than predicting no change, and those with a gap of over 6 eV were about 1.2 eV off. The work and the dipole are unchecked. About a fifth of the library was added after this comparison: most of its magnets, ordered alloys and semimetals, every crystal of over 24 atoms, and those with Pr, Nd or a noble gas.", "properties": {"valence offset": {"bar": "missed, with a mean error in a change of 0.92 eV, against a bar of 0.35 and 1.76 for predicting no change", "least_change_taken_as_resolved": "0.95 eV"}, "conduction offset": {"bar": "missed, with a mean error in a change of 0.70 eV, against a bar of 0.35 and 1.42 for predicting no change", "least_change_taken_as_resolved": "0.95 eV"}}}, "known_limit": "Our DFT code often warns that a k-mesh, which is shifted off Γ, lacks the crystal's symmetry. For 107 bulk crystals with that warning, the HSE06 gaps were within 0.1 eV of VASP's. Its effect on the slabs is untested.", "warnings": ["Only those faces of BaSi₂O₅ that have small cells were tried, so it may have one of lower energy.", "Nothing tests how far the two crystals would react in time, or whether this interface could be grown. Other faces, endings or oxygen contents can give very different values."], "caution": "Some of these results are doubtful; see the notes after them.", "substrate": {"formula": "BaSi2O5", "space_group": "Pnma", "lattice_lengths_A": [13.518, 7.658, 4.581], "face": "(100)", "cells_in_the_ending": 1, "outer_planes_before_relaxing": "Ba, O₂ at 0.6 Å, Si₂O at 1.8 Å, O₂ at 2.4 Å", "on_the_relaxed_bare_face": "each element's outermost atom lies at a depth of 0.0 Å for Ba, 0.3 Å for O and 1.6 Å for Si", "hse06_gap_eV": 6.68, "r2scan_rvv10_gap_without_spin_orbit_coupling_eV": 5.45, "spin_orbit_coupling_included": true, "bare_ionisation_energy_eV": 6.07, "bare_electron_affinity_eV": -0.61}, "film": {"formula": "InSb", "space_group": "F-43m", "lattice_lengths_A": [6.528, 6.528, 6.528], "face": "(111)A", "cells_in_the_ending": 4, "outer_planes_before_relaxing": "In₃, Sb₄ at 0.9 Å", "on_the_relaxed_bare_face": "each element's outermost atom lies at a depth of 0.0 Å for In and 0.0 Å for Sb", "note": "The lattice lengths are the unstrained crystal's, and the bare levels the strained film's.", "hse06_gap_eV": 0.09, "r2scan_rvv10_gap_without_spin_orbit_coupling_eV": 0.09, "spin_orbit_coupling_included": true, "bare_ionisation_energy_eV": 4.08, "bare_electron_affinity_eV": 3.99}, "fit": "4 cells of InSb(111)A on 2 of BaSi₂O₅(100), with [1-10] along [01-1], in 70.2 Å² and 144 atoms; the film is strained by −0.8% and −4.2% in the plane and +1.8% along its normal", "values": {"valence_offset_eV": 4.03, "conduction_offset_eV": -2.56, "work_of_separation_J_per_m2": 0.5, "shortest_distance_across_A": 2.31, "interface_dipole_eV": 2.04, "alignment": "straddling (type I), with the lower conduction edge in InSb and the higher valence edge in InSb"}, "standard_errors": {}, "definitions": {"valence_offset_eV": "The film's valence edge less the substrate's.", "conduction_offset_eV": "The film's conduction edge less the substrate's.", "work_of_separation_J_per_m2": "The energy to part the interface into two relaxed slabs, with the film still strained.", "shortest_distance_across_A": "The shortest distance between an atom of the substrate and one of the film.", "interface_dipole_eV": "How far joining raises the film's levels against the substrate's, from where a common vacuum level puts them."}, "search": ["the learned potential PET-MAD, with D3's dispersion, relaxed 32 placings of 2 pairs of endings, and has a work of separation of 0.55 J/m² for this one", "BaSi₂O₅ ends, before relaxing and in one cell of its face, in Ba, O₂ at 0.6 Å, Si₂O at 1.8 Å, O₂ at 2.4 Å", "InSb(111)A is made neutral by a partly filled outer plane, and ends, before relaxing and in 4 cells of its face, in In₃, Sb₄ at 0.9 Å"], "other_endings": ["in the same DFT with InSb ending in Sb, In₄ at 2.8 Å, which ranks 0.26 J/m² behind: valence offset +3.62 eV, conduction offset −2.97 eV, dipole +2.07 eV and work of separation 0.37 J/m², with a bare ionisation energy of 4.53 eV for InSb and In–O nearest across (its joined cell's furthest atom, of Sb, moved 2.90 Å; less sure, for a rearranged joined cell and a rearranged bare slab)"], "bonding": "shortest distance across 2.31 Å (In–O, the film's atom first); contacts within 1.17 times their covalent radii and 0.7 Å of both atoms' shortest: In–O 2.9 per nm² at 2.31 Å, In–Ba 1.4 per nm² at 3.45 Å, Sb–Ba 7.1 per nm² at 3.50–4.08 Å", "structure": {"cell_A": [[4.581, 7.658, 0.0], [-4.581, 7.658, 0.0], [0.0, 0.0, 56.0]], "symbols": "Ba O O O Si Si O O O O Si Si O O O Ba Ba O O O Si Si O O O O Si Si O O O Ba Ba O O O Si Si O O O O Si Si O O O Ba Ba O O O Si Si O O O O Si Si O O O Ba Ba O O O Si Si O O O O Si Si O O O Ba Ba O O O Si Si O O O O Si Si O O O Ba In Sb Sb Sb Sb In In In In Sb Sb Sb Sb In In In In Sb Sb Sb Sb In In In In Sb Sb Sb Sb In In In In Sb Sb Sb Sb In In In In Sb Sb Sb Sb In In In", "substrate_atoms": 96, "positions_from_the_learned_potential_A": [[-1.32, 9.57, 6.7], [1.18, 3.42, 7.05], [-3.4, 8.07, 7.04], [0.2, 5.74, 8.02], [0.65, 7.28, 8.3], [0.65, 4.21, 8.3], [-0.7, 11.09, 8.83], [-0.7, 8.06, 8.83], [1.59, 4.27, 9.65], [1.59, 7.21, 9.65], [-1.66, 8.02, 10.15], [-1.66, 11.13, 10.15], [-2.1, 9.57, 10.43], [-1.08, 11.76, 11.47], [3.5, 7.38, 11.47], [1.0, 5.74, 12.04], [-1.0, 9.57, 13.22], [1.08, 3.55, 13.79], [-3.5, 7.94, 13.79], [2.15, 5.74, 14.81], [1.67, 7.29, 15.1], [1.67, 4.2, 15.1], [-1.59, 11.03, 15.6], [-1.59, 8.11, 15.6], [0.7, 4.28, 16.42], [0.7, 7.21, 16.42], [-0.62, 8.03, 16.91], [-0.62, 11.11, 16.91], [-0.14, 9.57, 17.21], [-1.21, 11.76, 18.23], [3.37, 7.38, 18.23], [1.29, 5.74, 18.8], [-1.29, 9.57, 19.98], [1.14, 3.57, 20.52], [-3.35, 7.97, 20.66], [0.16, 5.77, 21.67], [0.71, 7.28, 22.02], [0.55, 4.19, 21.85], [-0.82, 11.05, 22.28], [-0.56, 8.11, 22.62], [1.47, 4.16, 23.19], [1.7, 7.14, 23.34], [-1.62, 8.08, 23.84], [-1.71, 11.11, 23.65], [-2.13, 9.59, 24.04], [-1.15, 11.96, 24.85], [3.51, 7.43, 25.23], [0.99, 5.52, 25.48], [3.26, 9.57, 6.7], [1.18, 11.08, 7.05], [1.18, 8.07, 7.04], [0.2, 13.4, 8.02], [-3.93, 7.28, 8.3], [0.65, 11.87, 8.3], [-0.7, 3.43, 8.83], [3.88, 8.06, 8.83], [1.59, 11.93, 9.65], [-2.99, 7.21, 9.65], [2.92, 8.02, 10.15], [-1.66, 3.47, 10.15], [2.48, 9.57, 10.43], [-1.08, 4.11, 11.47], [-1.08, 7.38, 11.47], [1.0, 13.4, 12.04], [-1.0, 1.91, 13.22], [1.08, 11.21, 13.79], [1.08, 7.94, 13.79], [-2.43, 5.74, 14.81], [-2.91, 7.29, 15.1], [1.67, 11.86, 15.1], [-1.59, 3.38, 15.6], [2.99, 8.11, 15.6], [0.7, 11.94, 16.42], [-3.88, 7.21, 16.42], [3.96, 8.03, 16.91], [-0.62, 3.46, 16.91], [-0.14, 1.91, 17.21], [-1.21, 4.11, 18.23], [-1.21, 7.38, 18.23], [-3.29, 5.74, 18.8], [3.29, 9.57, 19.98], [1.11, 11.2, 20.5], [1.28, 7.95, 20.72], [0.19, 13.42, 21.64], [-3.89, 7.29, 21.97], [0.55, 11.83, 21.82], [-0.8, 3.37, 22.28], [3.99, 8.09, 22.59], [1.48, 11.78, 23.15], [-2.87, 7.17, 23.26], [2.97, 8.06, 23.85], [-1.7, 3.44, 23.65], [2.46, 9.58, 24.05], [-1.17, 4.31, 24.84], [-1.17, 7.42, 25.24], [0.99, 13.25, 25.3], [1.03, 6.58, 49.3], [1.03, 4.04, 47.39], [3.28, 7.84, 47.4], [-1.23, 7.83, 47.4], [1.02, 11.68, 47.58], [-1.2, 10.47, 46.37], [-3.56, 6.54, 46.37], [1.03, 6.61, 46.19], [-1.34, 2.83, 46.37], [-1.26, 10.48, 43.48], [-3.55, 6.65, 43.48], [1.03, 6.65, 43.48], [-1.26, 2.82, 43.48], [1.03, 9.24, 42.46], [-1.26, 5.41, 42.46], [-1.26, 13.07, 42.46], [-3.55, 9.24, 42.46], [1.03, 9.21, 39.64], [-1.26, 5.38, 39.64], [-1.26, 13.04, 39.64], [-3.55, 9.21, 39.64], [3.32, 7.96, 38.63], [1.03, 4.13, 38.63], [1.03, 11.79, 38.63], [-1.26, 7.96, 38.63], [3.32, 7.93, 35.81], [1.03, 4.1, 35.81], [1.03, 11.76, 35.81], [-1.26, 7.93, 35.81], [-3.55, 6.69, 34.8], [-1.26, 10.52, 34.8], [-1.26, 2.86, 34.8], [1.03, 6.69, 34.8], [-3.55, 6.86, 31.98], [-1.24, 10.52, 31.98], [-1.23, 2.86, 31.98], [1.04, 6.66, 32.04], [-1.3, 5.5, 31.06], [1.06, 9.23, 31.0], [-3.52, 9.41, 30.73], [-1.21, 13.15, 31.05], [-1.08, 5.23, 28.29], [1.06, 8.95, 28.15], [1.08, 2.17, 27.89], [3.13, 5.26, 28.28], [3.62, 7.95, 27.4], [-1.49, 7.92, 27.39], [1.02, 11.68, 28.36]], "relaxed_positions_A": [[-1.32, 9.57, 6.7], [1.18, 3.42, 7.05], [-3.4, 8.07, 7.04], [0.2, 5.74, 8.02], [0.65, 7.28, 8.3], [0.65, 4.21, 8.3], [-0.7, 11.09, 8.83], [-0.7, 8.06, 8.83], [1.59, 4.27, 9.65], [1.59, 7.21, 9.65], [-1.66, 8.02, 10.15], [-1.66, 11.13, 10.15], [-2.1, 9.57, 10.43], [-1.08, 11.76, 11.47], [3.5, 7.38, 11.47], [1.0, 5.74, 12.04], [-1.0, 9.57, 13.22], [1.08, 3.55, 13.79], [-3.5, 7.94, 13.79], [2.15, 5.74, 14.81], [1.67, 7.29, 15.1], [1.67, 4.2, 15.1], [-1.59, 11.03, 15.6], [-1.59, 8.11, 15.6], [0.7, 4.28, 16.42], [0.7, 7.21, 16.42], [-0.62, 8.03, 16.91], [-0.62, 11.11, 16.91], [-0.14, 9.57, 17.21], [-1.21, 11.76, 18.23], [3.37, 7.38, 18.23], [1.29, 5.74, 18.8], [-1.29, 9.57, 19.98], [1.14, 3.57, 20.49], [-3.35, 7.97, 20.61], [0.16, 5.77, 21.61], [0.7, 7.28, 21.97], [0.55, 4.19, 21.82], [-0.82, 11.06, 22.24], [-0.57, 8.12, 22.56], [1.48, 4.18, 23.16], [1.71, 7.15, 23.27], [-1.62, 8.08, 23.8], [-1.71, 11.12, 23.62], [-2.14, 9.6, 23.98], [-1.12, 11.97, 24.81], [3.51, 7.43, 25.17], [0.99, 5.56, 25.44], [3.26, 9.57, 6.7], [1.18, 11.08, 7.05], [1.18, 8.07, 7.04], [0.2, 13.4, 8.02], [-3.93, 7.28, 8.3], [0.65, 11.87, 8.3], [-0.7, 3.43, 8.83], [3.88, 8.06, 8.83], [1.59, 11.93, 9.65], [-2.99, 7.21, 9.65], [2.92, 8.02, 10.15], [-1.66, 3.47, 10.15], [2.48, 9.57, 10.43], [-1.08, 4.11, 11.47], [-1.08, 7.38, 11.47], [1.0, 13.4, 12.04], [-1.0, 1.91, 13.22], [1.08, 11.21, 13.79], [1.08, 7.94, 13.79], [-2.43, 5.74, 14.81], [-2.91, 7.29, 15.1], [1.67, 11.86, 15.1], [-1.59, 3.38, 15.6], [2.99, 8.11, 15.6], [0.7, 11.94, 16.42], [-3.88, 7.21, 16.42], [3.96, 8.03, 16.91], [-0.62, 3.46, 16.91], [-0.14, 1.91, 17.21], [-1.21, 4.11, 18.23], [-1.21, 7.38, 18.23], [-3.29, 5.74, 18.8], [3.29, 9.57, 19.98], [1.12, 11.21, 20.47], [1.26, 7.95, 20.65], [0.18, 13.43, 21.58], [-3.9, 7.3, 21.92], [0.55, 11.84, 21.79], [-0.8, 3.38, 22.25], [3.98, 8.1, 22.53], [1.48, 11.82, 23.12], [-2.87, 7.18, 23.21], [2.97, 8.07, 23.81], [-1.71, 3.45, 23.62], [2.44, 9.58, 23.99], [-1.16, 4.32, 24.8], [-1.16, 7.42, 25.18], [1.0, 13.28, 25.3], [1.05, 6.55, 49.27], [1.05, 4.01, 47.36], [3.3, 7.81, 47.36], [-1.21, 7.8, 47.37], [1.03, 11.65, 47.55], [-1.18, 10.44, 46.34], [-3.54, 6.51, 46.34], [1.04, 6.58, 46.16], [-1.32, 2.8, 46.34], [-1.24, 10.45, 43.45], [-3.53, 6.62, 43.45], [1.05, 6.62, 43.45], [-1.24, 2.79, 43.45], [1.05, 9.21, 42.43], [-1.24, 5.38, 42.43], [-1.24, 13.04, 42.43], [-3.53, 9.21, 42.43], [1.05, 9.17, 39.61], [-1.24, 5.35, 39.61], [-1.24, 13.0, 39.61], [-3.53, 9.17, 39.61], [3.34, 7.93, 38.6], [1.05, 4.1, 38.6], [1.05, 11.76, 38.6], [-1.24, 7.93, 38.6], [3.34, 7.9, 35.78], [1.05, 4.07, 35.78], [1.05, 11.73, 35.78], [-1.24, 7.9, 35.78], [-3.53, 6.66, 34.77], [-1.24, 10.48, 34.77], [-1.24, 2.83, 34.77], [1.05, 6.66, 34.77], [-3.55, 6.88, 31.94], [-1.23, 10.49, 31.93], [-1.23, 2.83, 31.94], [1.03, 6.59, 32.0], [-1.33, 5.46, 31.02], [1.06, 9.16, 30.98], [-3.52, 9.41, 30.66], [-1.19, 13.13, 31.02], [-1.09, 5.21, 28.23], [1.06, 8.92, 28.11], [1.08, 2.25, 27.81], [3.12, 5.26, 28.23], [3.65, 7.95, 27.41], [-1.51, 7.92, 27.41], [1.0, 11.66, 28.35]], "largest_force_eV_per_A": 0.036}, "notes_on_the_results": {"warnings": ["The slab of InSb carries a field, by which its levels are put 0.15 eV lower at the interface than in its middle. The values are less sure for that.", "Alone, the slab of InSb has states deep in its gap, as a face that isn't fully reconstructed does. Its bare levels, the dipole and the work may therefore be far from a real surface's, and so may the line-up where the crystals hardly bond.", "r²SCAN inverts InSb's bands, at least with spin–orbit coupling, so its shifts are those of its p and s levels at Γ, which were told apart once beforehand. Its edges are less sure for that.", "The joined cell has next to no gap in r²SCAN, so the offsets depend on how the states there are filled.", "The joined cell has rearranged, moving an atom of In in InSb by 1.3 Å, and another search could end elsewhere."]}, "run_times": ["structure search with the learned potential PET-MAD and D3 (144 atoms): 481 s on 16 vCPUs (AMD EPYC).", "r²SCAN+rVV10 potentials and edges of a bulk crystal in our DFT code, 2 runs (2 to 32 atoms): 5 to 9 s each on 16 vCPUs (AMD EPYC).", "HSE06 band edges of a bulk crystal in our DFT code (32 atoms): 20 s on 60 vCPUs (Intel Xeon).", "HSE06 band edges of a bulk crystal in our DFT code (2 atoms): 6 s on 16 vCPUs (AMD EPYC).", "r²SCAN+rVV10 relaxation of a slab in our DFT code, 5 runs (48 to 144 atoms): 49 to 751 s each on 16 vCPUs (AMD EPYC, Intel Xeon).", "r²SCAN+rVV10 single point of a slab in our DFT code, 5 runs (48 to 144 atoms): 74 to 369 s each on 16 vCPUs (AMD EPYC, Intel Xeon)."]}